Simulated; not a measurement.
{"formula": "La4RuIn12", "space_group": "Im-3m", "property": "Bader charges", "method": {"name": "r²SCAN, with Bader's analysis of the density", "program": "our DFT code", "known_error": "In our tests on over 100 crystals, our DFT code's and VASP's mean charges of an element differed by 0.01 e in the median, and by about 0.3 e at most, in perchlorates, where our DFT code's match a calculation with all the electrons."}, "notes": ["Sites are numbered by element in the order of the structure's list, and are given only where an element's atoms differ by 0.05 e or more.", "A Bader charge is not an oxidation state: in a salt it's usually smaller, and in an alloy it also counts how the atoms share the space.", "Our own script averages the atoms' charges, and gives any maximum of the density on a bond between two like atoms of a non-metal or metalloid to those atoms.", "Electrons between the atoms, as in an electride, count as an atom's unless the density has a maximum there."], "values": {"mean_charges_e": {"La": 1.29, "Ru": -0.83, "In": -0.36}, "charges_of_unlike_sites_e": {"In1": -0.45, "In2": -0.27}, "mean_basin_volumes_Å3": {"La": 24.1, "Ru": 22.9, "In": 26.7}}, "structure": {"cell": {"a": 9.578}, "sites": [["La", "8c", 0.25, 0.25, 0.25], ["Ru", "2a", 0, 0, 0], ["In", "12d", 0.25, 0, 0.5], ["In", "12e", 0.2795, 0, 0]], "relaxed_in": "r²SCAN", "starting_structure": "a guess, made by putting other elements into another crystal's structure, and relaxing or resizing it with learned potentials"}, "ground_state": {"method": "r²SCAN", "program": "our DFT code", "energy_above_hull_meV_per_atom": 0, "magnetic_order": "none"}, "run_times": {"this_property": ["Our DFT code, r²SCAN single point with Bader charges (17 atoms, 8×8×8 k-mesh): 19 s on 16 vCPUs (AMD EPYC)."]}}